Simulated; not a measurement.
{"material": "P6₃/mmc Ti(10-10) on Cmcm BaPdS₂(010)", "family": "metals on semiconductors and insulators", "design": {"substrate": "BaPdS2", "film": "Ti", "fit": 1}, "method": "One abrupt interface between two stoichiometric slabs in vacuum, at 0 K, with the film strained to the substrate. Indices are on the axes of each space group's standard setting. Each crystal was relaxed beforehand in r²SCAN+rVV10 in VASP. The learned potential PET-MAD ranked its faces and endings, and with D3 chose the arrangement, and but for magnetic metals and some other magnets set the film's thinning and inner displacements and each slab's far face, which DFT holds as they are. r²SCAN+rVV10 in our DFT code (PAW, 480 eV, dipole correction) relaxed up to 6 Å on each side of the interface, and the same atoms of each slab alone, for up to three pairs of endings. The values are those of the pair with the highest work of separation less the cost of its two cuts, which is the potential's less what the bare slabs gain in DFT. Band edges are those of the unstrained bulk crystals in HSE06, plus any spin–orbit shift from r²SCAN in VASP, lined up by the atoms' potentials in each slab's middle, and followed to the interface along any field there.", "check_against_measurements": {"summary": "The barriers were compared with published measurements on 249 pairs, whatever face was measured and with a pair's two barriers related by its measured gap, and were 0.45 eV off for electrons and 0.53 for holes (root mean square), with the largest misses on wide gaps. Their differences between two substrates under one metal beat predicting none, though for electrons only narrowly without the gaps of over 5 eV, but those between two metals on one substrate didn't: they were 0.44 eV off against 0.38, though 70% of those measured at 0.2 eV or more had the right sign. The works were compared with those of 62 pairs, mostly from liquid drops on ceramics or glass and then raised by 28% (the median by which the solid metals' calculated surface energies exceed their liquids' measured surface tensions), and were 0.76 J/m² too high on average, most of all on nitrides, SiC and diamond, and their differences were worse than predicting none (1.04 against 0.54 J/m²). The dipole is unchecked. Where two metals' barriers were calculated to differ by 0.65 eV or more, the measured difference was typically a third of that, so a ranking of metals is the calculation's, and may not hold in real contacts. The 25 electron barriers that were calculated at 0.6 eV or less, with 1.5 eV or more for holes, were 0.5 eV too low on average. About a fifth of the library was added after this comparison: most of its magnets, ordered alloys and semimetals, every crystal of over 24 atoms, and those with Pr, Nd or a noble gas. Eleven electron barriers with those metals, seven of them Cr's, were then 0.77 eV off, or 0.43 without Cr on BN, which was 2.2 eV too low. Three more were stopped unfinished.", "properties": {"electron barrier": {"bar": "missed, with an error in a change of substrate of 0.63 eV, against a bar of 0.40 and 1.31 for predicting no change", "least_change_taken_as_resolved": "0.65 eV"}, "hole barrier": {"bar": "missed, with an error in a change of substrate of 0.80 eV, against a bar of 0.40 and 1.71 for predicting no change", "least_change_taken_as_resolved": "0.8 eV"}}, "failed": {"a barrier's change between two metals on one substrate": "an error of 0.44 eV, against a bar of 0.40 and 0.38 for predicting no change", "work of separation": "an error in a change of 1.04 J/m², against a bar of 0.45 and 0.54 for predicting no change"}}, "known_limit": "Against measurements of liquid metals on crystals with a gap, this method's works of separation did worse than predicting no change. They are those of ideal, clean faces, and can be many times the measured ones, above all on diamond, SiC and nitrides.", "warnings": ["Nothing tests how far the two crystals would react in time, or whether this interface could be grown. Other faces, endings or oxygen contents can give very different values."], "caution": "Some of these results are doubtful; see the notes after them.", "substrate": {"formula": "BaPdS2", "space_group": "Cmcm", "lattice_lengths_A": [6.777, 10.667, 5.605], "face": "(010)", "cells_in_the_ending": 1, "outer_planes_before_relaxing": "Ba, S₂ at 0.6 Å, Pd₂ at 1.6 Å, S₂ at 2.6 Å", "on_the_relaxed_bare_face": "each element's outermost atom lies at a depth of 0.0 Å for Ba, 0.4 Å for S and 1.4 Å for Pd", "hse06_gap_eV": 1.2, "r2scan_rvv10_gap_without_spin_orbit_coupling_eV": 0.33, "spin_orbit_coupling_included": true, "bare_ionisation_energy_eV": 4.15, "bare_electron_affinity_eV": 2.95}, "film": {"formula": "Ti", "space_group": "P6_3/mmc", "lattice_lengths_A": [2.93, 2.93, 4.638], "face": "(10-10)", "cells_in_the_ending": 1, "outer_planes_before_relaxing": "Ti, Ti at 0.8 Å, Ti at 2.5 Å", "note": "The lattice lengths are the unstrained crystal's, and the bare levels the strained film's.", "bare_work_function_eV": 3.64}, "fit": "6 cells of Ti(10-10) on 2 of BaPdS₂(010), with [1-210] along [001], in 76.0 Å² and 140 atoms; the film is strained by −2.6% and −4.4% in the plane and +3.9% along its normal", "values": {"electron_barrier_eV": -0.13, "hole_barrier_eV": 1.33, "work_of_separation_J_per_m2": 3.06, "shortest_distance_across_A": 2.34, "interface_dipole_eV": 0.82}, "standard_errors": {"electron_barrier_eV": 0.2, "hole_barrier_eV": 0.2, "interface_dipole_eV": 0.2}, "definitions": {"electron_barrier_eV": "The substrate's conduction edge less the Fermi level.", "hole_barrier_eV": "The Fermi level less the substrate's valence edge.", "work_of_separation_J_per_m2": "The energy to part the interface into two relaxed slabs, with the film still strained.", "shortest_distance_across_A": "The shortest distance between an atom of the substrate and one of the film.", "interface_dipole_eV": "How far joining raises the film's levels against the substrate's, from where a common vacuum level puts them.", "standard_errors": "Rough allowances for tied endings, a field in a slab, charge in r²SCAN's bands or a semimetal's gap on the k-mesh. They aren't statistical, and leave out the method's own error."}, "search": ["the learned potential PET-MAD, with D3's dispersion, relaxed 32 placings, and has a work of separation of 3.35 J/m² for this one", "BaPdS₂ ends, before relaxing and in one cell of its face, in Ba, S₂ at 0.6 Å, Pd₂ at 1.6 Å, S₂ at 2.6 Å", "Ti ends, before relaxing and in one cell of its face, in Ti, Ti at 0.8 Å, Ti at 2.5 Å"], "other_endings": [], "bonding": "shortest distance across 2.34 Å (Ti–S, the film's atom first); contacts within 1.17 times their covalent radii and 0.7 Å of both atoms' shortest: Ti–S 21.1 per nm² at 2.34–2.61 Å, Ti–Pd 11.8 per nm² at 2.56–3.13 Å, Ti–Ba 1.3 per nm² at 4.23 Å", "structure": {"cell_A": [[5.605, 0.0, 0.0], [0.0, 13.554, 0.0], [0.0, 0.0, 51.2]], "symbols": "Ba S S Pd Pd S S Ba Ba S S Pd Pd S S Ba Ba S S Pd Pd S S Ba Ba S S Pd Pd S S Ba Ba S S Pd Pd S S Ba Ba S S Pd Pd S S Ba Ba S S Pd Pd S S Ba Ba S S Pd Pd S S Ba Ba S S Pd Pd S S Ba Ba S S Pd Pd S S Ba Ti Ti Ti Ti Ti Ti Ti Ti Ti Ti Ti Ti Ti Ti Ti Ti Ti Ti Ti Ti Ti Ti Ti Ti Ti Ti Ti Ti Ti Ti Ti Ti Ti Ti Ti Ti Ti Ti Ti Ti Ti Ti Ti Ti Ti Ti Ti Ti Ti Ti Ti Ti Ti Ti Ti Ti Ti Ti Ti Ti", "substrate_atoms": 80, "positions_from_the_learned_potential_A": [[1.4, 3.39, 6.69], [4.2, 1.62, 7.02], [4.2, 5.17, 7.03], [2.81, 0.01, 8.08], [5.6, 0.01, 8.07], [1.4, 5.17, 9.14], [1.4, 1.62, 9.14], [4.21, 3.39, 9.72], [1.4, 0.0, 11.85], [4.2, 5.0, 12.42], [4.2, 1.78, 12.42], [2.8, 3.39, 13.45], [0.0, 3.39, 13.45], [1.4, 1.78, 14.48], [1.4, 5.0, 14.48], [4.2, 0.0, 15.06], [1.4, 3.39, 17.18], [4.2, 1.61, 17.76], [4.2, 5.17, 17.76], [2.8, 0.0, 18.79], [0.0, 0.0, 18.79], [1.4, 5.17, 19.81], [1.4, 1.61, 19.81], [4.2, 3.39, 20.39], [1.4, 0.0, 22.51], [4.2, 5.0, 23.09], [4.2, 1.78, 23.09], [2.8, 3.39, 24.12], [0.0, 3.39, 24.12], [1.4, 1.78, 25.15], [1.4, 5.0, 25.15], [4.2, 0.0, 25.72], [1.03, 3.51, 27.74], [0.64, 0.28, 28.83], [3.8, 3.93, 28.74], [3.46, 11.34, 30.62], [0.52, 13.02, 31.25], [1.4, 3.22, 32.1], [2.94, 12.56, 32.48], [3.47, 0.94, 29.78], [1.4, 10.17, 6.69], [4.2, 8.39, 7.02], [4.2, 11.95, 7.03], [2.81, 6.78, 8.08], [5.6, 6.78, 8.07], [1.4, 11.95, 9.14], [1.4, 8.4, 9.14], [4.21, 10.17, 9.72], [1.4, 6.78, 11.85], [4.2, 11.77, 12.42], [4.2, 8.56, 12.42], [2.8, 10.17, 13.45], [0.0, 10.17, 13.45], [1.4, 8.56, 14.48], [1.4, 11.77, 14.48], [4.2, 6.78, 15.06], [1.4, 10.17, 17.18], [4.2, 8.39, 17.76], [4.2, 11.95, 17.76], [2.8, 6.78, 18.79], [0.0, 6.78, 18.79], [1.4, 11.95, 19.81], [1.4, 8.39, 19.81], [4.2, 10.17, 20.39], [1.4, 6.78, 22.51], [4.2, 11.77, 23.09], [4.2, 8.56, 23.09], [2.8, 10.17, 24.12], [0.0, 10.17, 24.12], [1.4, 8.56, 25.15], [1.4, 11.77, 25.15], [4.2, 6.78, 25.72], [0.82, 10.25, 27.76], [0.59, 7.05, 28.17], [3.62, 10.71, 28.43], [3.4, 4.17, 31.16], [5.13, 5.6, 29.78], [0.59, 9.56, 31.25], [0.72, 6.54, 31.47], [3.23, 7.92, 30.06], [0.6, 7.82, 44.51], [4.81, 10.08, 43.45], [4.8, 7.82, 42.0], [3.41, 10.08, 40.86], [0.6, 7.82, 39.36], [4.81, 10.07, 38.28], [4.76, 7.85, 36.71], [3.44, 10.09, 35.52], [0.51, 8.07, 33.3], [4.87, 10.79, 32.77], [0.6, 3.3, 44.51], [4.81, 5.56, 43.45], [4.8, 3.3, 42.0], [3.41, 5.56, 40.86], [0.6, 3.3, 39.36], [4.81, 5.56, 38.28], [4.84, 3.34, 36.84], [3.41, 5.29, 35.46], [0.56, 3.45, 34.4], [4.79, 5.53, 32.98], [0.6, 12.34, 44.51], [4.81, 1.04, 43.45], [4.8, 12.34, 42.0], [3.41, 1.04, 40.86], [0.6, 12.34, 39.36], [4.81, 1.04, 38.28], [4.87, 12.25, 36.94], [3.3, 1.34, 35.58], [0.92, 12.37, 34.17], [4.75, 0.62, 33.09], [3.4, 7.82, 44.51], [2.01, 10.08, 43.45], [2.0, 7.82, 42.0], [0.61, 10.08, 40.86], [3.4, 7.82, 39.36], [2.0, 10.07, 38.28], [2.07, 7.85, 36.71], [0.62, 9.98, 35.36], [3.39, 7.78, 34.2], [2.11, 10.27, 32.9], [3.4, 3.3, 44.51], [2.01, 5.56, 43.45], [2.0, 3.3, 42.0], [0.61, 5.56, 40.86], [3.4, 3.3, 39.36], [2.0, 5.56, 38.28], [1.9, 3.34, 36.8], [0.59, 5.98, 35.39], [3.48, 3.16, 33.63], [2.05, 5.53, 33.08], [3.4, 12.34, 44.51], [2.01, 1.04, 43.45], [2.0, 12.34, 42.0], [0.61, 1.04, 40.86], [3.4, 12.34, 39.36], [2.0, 1.04, 38.28], [2.04, 12.31, 36.84], [0.5, 1.0, 35.59], [3.72, 12.47, 34.7], [1.87, 1.1, 33.01]], "relaxed_positions_A": [[1.4, 3.39, 6.69], [4.2, 1.62, 7.02], [4.2, 5.17, 7.03], [2.81, 0.01, 8.08], [5.6, 0.01, 8.07], [1.4, 5.17, 9.14], [1.4, 1.62, 9.14], [4.21, 3.39, 9.72], [1.4, 0.0, 11.85], [4.2, 5.0, 12.42], [4.2, 1.78, 12.42], [2.8, 3.39, 13.45], [0.0, 3.39, 13.45], [1.4, 1.78, 14.48], [1.4, 5.0, 14.48], [4.2, 0.0, 15.06], [1.4, 3.39, 17.18], [4.2, 1.61, 17.76], [4.2, 5.17, 17.76], [2.8, 0.0, 18.79], [0.0, 0.0, 18.79], [1.4, 5.17, 19.81], [1.4, 1.61, 19.81], [4.2, 3.39, 20.39], [1.4, 0.0, 22.51], [4.2, 5.0, 23.09], [4.2, 1.78, 23.09], [2.8, 3.39, 24.12], [0.0, 3.39, 24.12], [1.4, 1.78, 25.15], [1.4, 5.0, 25.15], [4.2, 0.0, 25.72], [1.0, 3.54, 27.75], [0.63, 0.32, 28.78], [3.76, 4.0, 28.75], [3.33, 11.37, 30.62], [0.48, 13.13, 31.18], [1.41, 3.29, 32.1], [2.89, 12.56, 32.49], [3.47, 0.99, 29.79], [1.4, 10.17, 6.69], [4.2, 8.39, 7.02], [4.2, 11.95, 7.03], [2.81, 6.78, 8.08], [5.6, 6.78, 8.07], [1.4, 11.95, 9.14], [1.4, 8.4, 9.14], [4.21, 10.17, 9.72], [1.4, 6.78, 11.85], [4.2, 11.77, 12.42], [4.2, 8.56, 12.42], [2.8, 10.17, 13.45], [0.0, 10.17, 13.45], [1.4, 8.56, 14.48], [1.4, 11.77, 14.48], [4.2, 6.78, 15.06], [1.4, 10.17, 17.18], [4.2, 8.39, 17.76], [4.2, 11.95, 17.76], [2.8, 6.78, 18.79], [0.0, 6.78, 18.79], [1.4, 11.95, 19.81], [1.4, 8.39, 19.81], [4.2, 10.17, 20.39], [1.4, 6.78, 22.51], [4.2, 11.77, 23.09], [4.2, 8.56, 23.09], [2.8, 10.17, 24.12], [0.0, 10.17, 24.12], [1.4, 8.56, 25.15], [1.4, 11.77, 25.15], [4.2, 6.78, 25.72], [0.82, 10.23, 27.77], [0.65, 7.01, 28.12], [3.63, 10.7, 28.45], [3.37, 4.23, 31.15], [5.15, 5.6, 29.79], [0.62, 9.59, 31.27], [0.69, 6.57, 31.49], [3.21, 7.89, 30.05], [0.6, 7.81, 44.56], [4.81, 10.07, 43.5], [4.81, 7.81, 42.06], [3.41, 10.07, 40.91], [0.61, 7.81, 39.41], [4.81, 10.07, 38.33], [4.75, 7.79, 36.73], [3.47, 10.07, 35.52], [0.39, 8.11, 33.32], [4.9, 10.93, 32.72], [0.6, 3.29, 44.56], [4.81, 5.55, 43.5], [4.81, 3.29, 42.06], [3.41, 5.55, 40.91], [0.61, 3.29, 39.41], [4.81, 5.55, 38.33], [4.85, 3.33, 36.87], [3.39, 5.28, 35.49], [0.59, 3.44, 34.42], [4.81, 5.5, 33.01], [0.6, 12.33, 44.56], [4.81, 1.03, 43.5], [4.81, 12.33, 42.06], [3.41, 1.03, 40.91], [0.61, 12.33, 39.41], [4.81, 1.03, 38.33], [4.84, 12.27, 36.97], [3.34, 1.32, 35.61], [0.93, 12.38, 34.19], [4.75, 0.64, 33.1], [3.41, 7.81, 44.56], [2.01, 10.07, 43.5], [2.01, 7.81, 42.06], [0.61, 10.07, 40.91], [3.41, 7.81, 39.41], [2.01, 10.07, 38.33], [2.06, 7.82, 36.77], [0.65, 9.96, 35.45], [3.34, 7.75, 34.28], [2.15, 10.23, 32.97], [3.41, 3.29, 44.56], [2.01, 5.55, 43.5], [2.01, 3.29, 42.06], [0.61, 5.55, 40.91], [3.41, 3.29, 39.41], [2.01, 5.55, 38.33], [1.91, 3.32, 36.86], [0.6, 5.92, 35.44], [3.5, 3.15, 33.61], [2.04, 5.56, 33.13], [3.41, 12.33, 44.56], [2.01, 1.03, 43.5], [2.01, 12.33, 42.06], [0.61, 1.03, 40.91], [3.41, 12.33, 39.41], [2.01, 1.03, 38.33], [2.05, 12.29, 36.87], [0.52, 1.01, 35.61], [3.74, 12.46, 34.69], [1.85, 1.12, 32.94]], "largest_force_eV_per_A": 0.052}, "notes_on_the_results": {"warnings": ["The Fermi level has reached r²SCAN's own conduction band, whose carriers hold it back, so the barriers are less sure. The edges are read just behind the relaxed atoms.", "A negative barrier's size isn't reliable, since the edges were corrected after the charge had settled, and the k-mesh misses the band's extremum. It means that there is little or no barrier, and that the other is about the gap.", "The joined cell has rearranged, moving an atom of S in BaPdS₂ by 3.8 Å, and another search could end elsewhere.", "The crystals have begun to react or mix, and the values include that. These atoms have lost at least half of their shortest bonds to their own crystal, and are bonded to the other: 3 Pd of BaPdS₂ (from S to Ti) and 3 S of BaPdS₂ (from Pd to Ti)."]}, "run_times": ["structure search with the learned potential PET-MAD and D3 (140 atoms): 328 s on 16 vCPUs (AMD EPYC).", "r²SCAN+rVV10 potentials and edges of a bulk crystal in our DFT code (8 atoms): 9 s on 16 vCPUs (Intel Xeon).", "HSE06 band edges of a bulk crystal in our DFT code (8 atoms): 12 s on 16 vCPUs (AMD EPYC).", "r²SCAN+rVV10 relaxation of a slab in our DFT code, 3 runs (60 to 140 atoms): 53 to 888 s each on 16 vCPUs (Intel Xeon).", "r²SCAN+rVV10 single point of a slab in our DFT code (140 atoms): 289 s on 60 vCPUs (AMD EPYC).", "r²SCAN+rVV10 single point of a slab in our DFT code, 2 runs (60 to 80 atoms): 86 to 272 s each on 16 vCPUs (Intel Xeon)."]}